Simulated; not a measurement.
{"formula": "Rb3LaV2O8", "space_group": "P2_1/m", "property": "orbital make-up of the electronic states", "method": {"name": "r²SCAN, with Löwdin's projections of the states", "program": "our DFT code", "known_error": "In our tests on 61 crystals, our DFT code and VASP agreed within 0.05 eV on a centre and 1 point on a share nine times in ten, but another choice of orbitals often changes a share by 10 to 60% of itself, and typically moves a centre by 0.1 eV, or by 0.3 for an early metal's d and 0.7 for a metal's p."}, "notes": ["Our DFT code projects the states on free atoms' orbitals, made orthogonal by Löwdin's method, and our own script averages over energy, so counts and shares are approximate.", "A shell's centre is the mean energy of the middle 80% of its filled states, over all its element's atoms, and its marks are the means around their 10% and 90% points. Its count includes its share of the bonds, so a formally empty shell has one too.", "What a shell has below the lowest energy that is counted, as in the 2s bands of N, O and F, is left out, so its count can be short.", "Energies are from the valence-band top, and states are counted down to −12 eV, or −17 for Rb 4p. A shell may have gaps between its marks, so its centre is a mean and needn't be a level. Weight in a distant band can pull a mark far out, and the centre too.", "The shares of the highest filled and the lowest empty state are means over any states that are degenerate with them. Those within 0.3 eV can differ, since a flatter band nearby can outweigh that state.", "The rest of the states lies in shells that aren't named, such as most elements' outer s, or in no orbital, as between the atoms. Most metals' empty p shells aren't projected on, so their neighbours' counts and shares take in part of that weight.", "The d shell of La is wide enough to take in part of the neighbours' states, so its weight in the filled states can be too high.", "The f shell of La is empty in the free atom, so its count is mixed in from other states, and its weight in the filled states depends much on the projection.", "r²SCAN puts the empty f levels of La too low, so their share of the lowest empty states can be too high.", "These states are calculated without spin–orbit coupling, which would split Rb 4p.", "The remaining notes are on the crystal's structure and ground state.", "In a chromate or an alkali metal's vanadate, the gap in r²SCAN can be too wide, as four were by 15 to 23% in our tests."], "caution": "The crystal's structure or ground state is in some doubt; see the notes after the results.", "values": {"filled_shells": {"Rb 4p": {"electrons_per_atom": 6.0, "centre_eV": -8.72, "lower_mark_eV": -9.1, "upper_mark_eV": -8.4}, "La 5d": {"electrons_per_atom": 1.1, "centre_eV": -2.31, "lower_mark_eV": -3.3, "upper_mark_eV": -0.8}, "La 4f": {"electrons_per_atom": 0.2, "centre_eV": -1.37, "lower_mark_eV": -2.6, "upper_mark_eV": -0.4}, "V 3d": {"electrons_per_atom": 3.0, "centre_eV": -2.67, "lower_mark_eV": -3.1, "upper_mark_eV": -2.2}, "O 2p": {"electrons_per_atom": 4.9, "centre_eV": -1.61, "lower_mark_eV": -2.9, "upper_mark_eV": -0.3}}, "shares_within_0.3_eV_of_the_valence_band_top_percent": {"O 2p": 98, "the rest": 2}, "shares_within_0.3_eV_of_the_conduction_band_bottom_percent": {"V 3d": 65, "O 2p": 24, "La 5d": 4, "La 4f": 3, "the rest": 4}, "shares_of_the_highest_filled_state_percent": {"O 2p": 98, "the rest": 1}, "shares_of_the_lowest_empty_state_percent": {"V 3d": 63, "O 2p": 20, "La 5d": 11, "La 4f": 2, "the rest": 4}}, "structure": {"cell": {"a": 7.862, "b": 6.036, "c": 10.146, "beta": 90.55}, "sites": [["Rb", "2e", 0.0054, 0.25, 0.1903], ["Rb", "2e", 0.3047, 0.25, 0.9191], ["Rb", "2e", 0.8647, 0.25, 0.5874], ["La", "2e", 0.508, 0.25, 0.2913], ["V", "2e", 0.3106, 0.25, 0.5751], ["V", "2e", 0.7317, 0.25, 0.9106], ["O", "2e", 0.2185, 0.25, 0.4219], ["O", "2e", 0.5215, 0.25, 0.5437], ["O", "2e", 0.67, 0.25, 0.0727], ["O", "2e", 0.9448, 0.25, 0.9022], ["O", "4f", 0.2568, 0.0156, 0.6619], ["O", "4f", 0.3449, 0.5161, 0.1678]], "relaxed_in": "r²SCAN", "starting_structure": "a guess, made by putting other elements into another crystal's structure, and relaxing or resizing it with learned potentials"}, "ground_state": {"method": "r²SCAN", "program": "our DFT code", "energy_above_hull_meV_per_atom": 0, "magnetic_order": "none"}, "notes_on_the_results": {"notes": ["The highest energy at which Rb 4p holds most of the states is −8.41 eV, and the next band begins 5.00 eV above that.", "The remaining notes are on the crystal's structure and ground state.", "Learned potentials relaxed some other structures of this formula and put them higher, and DFT didn't calculate them, so one may still be lower."]}, "run_times": {"this_property": ["Our DFT code, r²SCAN single point with density of states (28 atoms, 48 k-points, 378-point k-mesh for the density of states): 2.8 min on 16 vCPUs (Intel Xeon)."]}}